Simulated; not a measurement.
{"series": "Adsorption of pyridine on monoclinic HfO₂(001)", "what_changes": "how the surface is ended", "about": "These values are gathered from the members' own records, and the series may have further members that aren't given here. A pair of members is compared in the methods that have both. The methods disagree on it if two put it in opposite orders, each by more than any stated margin, and it's otherwise too close to tell if one is within that margin. Signs are counted likewise. A percentage is null where the mean size is within the margin. Agreement between methods doesn't show that they're right.", "quantities": [{"quantity": "adsorption energy, in eV", "methods_and_checks": ["Plane-wave PAW DFT, with one adsorbate in a periodic slab's cell. A learned potential proposed the poses, r²SCAN+rVV10 relaxed the best, and the other functionals took its lowest structure, which they relaxed again on metals and left as it was elsewhere, so another form may be lower in them. Each value is for the lowest structure found in which the adsorbate stays whole, counted from the clean slab and the free adsorbate, and is negative for binding. A member that reacted in every start, or in effect in its lowest structure, is missing. Reactions weren't searched for and no barrier was calculated, so a member with no remark on a lower product may be only metastable too. Members can also differ in their cell, as each one's coverage shows, and unlike surfaces in their slab's thickness and in how fully they're ended."], "members": [{"member": "bare monoclinic HfO₂(001)", "note": "0.9 per nm²; N bonded to the surface's Hf at 2.28 Å, with 1 Hf–O bond of the slab opened; counted from a metastable form of the clean slab", "r²SCAN+rVV10": -2.17, "rev-vdW-DF2": -1.86, "RPBE-D3": -1.71, "HSE06-D3": -2.26, "ωB97M-V": -2.18}, {"member": "fluorinated monoclinic HfO₂(001), with 7.6 bridging F per nm²", "note": "0.9 per nm²; N bonded to the surface's Hf at 2.36 Å; counted from a metastable form of the clean slab; its class is unchecked against measurements", "r²SCAN+rVV10": -1.62, "rev-vdW-DF2": -1.41, "RPBE-D3": -1.3, "HSE06-D3": -1.6, "ωB97M-V": -1.66}, {"member": "aminated monoclinic HfO₂(001), with 3.8 bridging NH₂ and 3.8 bridging OH per nm²", "note": "0.9 per nm²; N bonded to the surface's Hf at 2.64 Å; counted from a metastable form of the clean slab; its class is unchecked against measurements", "r²SCAN+rVV10": -0.89, "rev-vdW-DF2": -0.73, "RPBE-D3": -0.7, "HSE06-D3": -0.93, "ωB97M-V": -0.93}, {"member": "hydroxylated monoclinic HfO₂(001), with 7.6 bridging OH per nm²", "note": "0.9 per nm²; N bonded to the surface's Hf at 2.42 Å; its class is unchecked against measurements", "r²SCAN+rVV10": -1.13, "rev-vdW-DF2": -0.94, "RPBE-D3": -0.82, "HSE06-D3": -1.13, "ωB97M-V": -1.14}], "agreement": {"margin": 0.05, "all methods": {"on_each_member's_sign": {"agree": 4, "disagree": 0}, "on_each_pair's_order": {"agree": 6, "disagree": 0}}, "rev-vdW-DF2 against r²SCAN+rVV10": {"on_each_member's_sign": {"agree": 4, "disagree": 0}, "on_each_pair's_order": {"agree": 6, "disagree": 0}, "mean_difference": 0.217, "mean_absolute_difference_as_percent_of_the_mean_size": 15.0, "mean_absolute_difference_in_changes_between_members_as_percent_of_their_mean_size": 10.9}, "RPBE-D3 against r²SCAN+rVV10": {"on_each_member's_sign": {"agree": 4, "disagree": 0}, "on_each_pair's_order": {"agree": 6, "disagree": 0}, "mean_difference": 0.32, "mean_absolute_difference_as_percent_of_the_mean_size": 22.0, "mean_absolute_difference_in_changes_between_members_as_percent_of_their_mean_size": 18.9}, "HSE06-D3 against r²SCAN+rVV10": {"on_each_member's_sign": {"agree": 4, "disagree": 0}, "on_each_pair's_order": {"agree": 6, "disagree": 0}, "mean_difference": -0.0275, "mean_absolute_difference_as_percent_of_the_mean_size": 2.6, "mean_absolute_difference_in_changes_between_members_as_percent_of_their_mean_size": 8.5}, "ωB97M-V against r²SCAN+rVV10": {"on_each_member's_sign": {"agree": 4, "disagree": 0}, "on_each_pair's_order": {"agree": 6, "disagree": 0}, "mean_difference": -0.025, "mean_absolute_difference_as_percent_of_the_mean_size": 1.7, "mean_absolute_difference_in_changes_between_members_as_percent_of_their_mean_size": 2.8}}}]}